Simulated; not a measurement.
{"formula": "CaSb3", "space_group": "C2/m", "property": "plasma frequency and Fermi velocity", "method": {"name": "r²SCAN+rVV10", "program": "The DFT code and BoltzTraP2 26.3.1", "known_error": "In our tests on 28 metals, its plasma frequencies missed the measured ones by 13% in the median and were mostly too high, most of all in the magnets Fe and FeSn, at 1.7 and 2.6 times the measured."}, "notes": ["BoltzTraP2 interpolated the bands from 632 irreducible k-points. The sums over the Fermi surface are at 300 K, without spin–orbit coupling. The plasma frequency is Drude's, unscreened. All electrons are taken to have one mean free path λ, which isn't calculated. Correlations that make electrons heavier are left out."], "structure": {"cell": {"a": 9.773, "b": 8.363, "c": 6.271, "beta": 111.25}, "sites": [["Ca", "4i", 0.1613, 0, 0.3149], ["Sb", "4i", 0.4705, 0, 0.7605], ["Sb", "8j", 0.1381, 0.2178, 0.7802]], "relaxed_in": "r²SCAN+rVV10", "starting_structure": "a guess, made by putting other elements into another crystal's structure, and relaxing or resizing it with learned potentials"}, "values": {"plasma_frequency_eV": 2.48, "rms_fermi_velocity_1e5_m_per_s": 6.23, "resistivity_times_mean_free_path_1e-16_ohm_m2": 52.5, "lowest_plasma_frequency_eV": 1.4, "highest_plasma_frequency_eV": 3.04, "resistivity_times_mean_free_path_along_best_axis_1e-16_ohm_m2": 35.9, "resistivity_times_mean_free_path_along_worst_axis_1e-16_ohm_m2": 132}, "ground_state": {"method": "r²SCAN+rVV10", "program": "dft", "energy_above_hull_meV_per_atom": 31, "magnetic_order": "none"}, "notes_on_the_results": {"notes": ["The plasma frequency is 3.04 eV along b, 2.68 at 20° from [101] and 1.40 at 6° from [10−1], with a root mean square of 2.48. On their own k-mesh, these sums have 0.18 states per eV and atom at the Fermi level.", "The resistivity times λ is 35.9 × 10⁻¹⁶ Ω m² along b, 46.1 at 18° from [101] and 132 at 8° from [10−1], with a harmonic mean of 52.5.", "The remaining notes are on the crystal's structure and ground state.", "Another structure of this formula, one built by analogy with a form of CaAs₃, in space group P-1, lies 16 meV per atom below the crystal."]}, "run_times": {"this_property": ["r²SCAN+rVV10 single point with band energies, 5 runs (8 atoms, 196 k-points): from 13 s (bands at 88 k-points) to 23 s (bands at 320 k-points) on 16 vCPUs (AMD EPYC), summing to 92 s.", "BoltzTraP2, band interpolation and Boltzmann transport, 3 runs (8 atoms, 3 bands): from 4 s (88 irreducible k-points) to 6 s (632 irreducible k-points) on 4 vCPUs (AMD EPYC), summing to 15 s.", "Together these used 26 vCPU-minutes."]}}